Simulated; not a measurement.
{"formula": "RaPb(BO3)2", "space_group": "R-3", "property": "band gap", "method": {"name": "HSE06, without phonons or spin–orbit coupling, but for the values that name the coupling", "program": "dft", "known_error": "In our tests on 150 semiconductors to which it gave 1 to 4 eV, HSE06 missed the measured gap by 0.3 eV on average, and was up to about 1 eV too narrow in ionic ones."}, "notes": ["The change that spin–orbit coupling makes to the gap is from HSE06 made self-consistent with it.", "Coordinates of k are in the reciprocal axes of the conventional cell.", "The remaining notes are on the crystal's structure and ground state.", "Nearly all the compounds of Ra from which the hull is built are copies of like elements' compounds, so a missing competing phase is likelier than usual."], "structure": {"cell": {"a": 5.152, "c": 18.582}, "sites": [["Ra", "3a", 0, 0, 0], ["Pb", "3b", 0, 0, 0.5], ["B", "6c", 0, 0, 0.2312], ["O", "18f", 0.044, 0.4297, 0.9022]], "relaxed_in": "r²SCAN", "starting_structure": "a guess, made by putting other elements into another crystal's structure, with its cell estimated from like compounds, by learned potentials and a fit to DFT's volumes"}, "values": {"band_gap_eV": 3.44, "gap_type": "indirect", "valence_top_at": "zone-boundary point k = (0.5, 0, 0.5)", "conduction_bottom_at": "Γ", "least_direct_gap_eV": 3.85, "least_direct_gap_at": "Γ", "band_gap_with_spin_orbit_eV": 3.45, "least_direct_gap_with_spin_orbit_eV": 3.86}, "ground_state": {"method": "r²SCAN", "program": "dft", "energy_above_hull_meV_per_atom": 0, "band_gap_eV": 2.41, "band_gap_with_spin_orbit_eV": 2.42, "magnetic_order": "none"}, "run_times": {"this_property": ["HSE06 single point with band energies, 2 runs (10 atoms): 22 s (25 k-points, bands at 1 k-point) and 34 s (81 k-points, bands at 4 k-points) on 16 vCPUs (Intel Xeon).", "HSE06+SOC single point with band energies (10 atoms, 25 k-points, bands at 1 k-point): 1.8 min on 32 vCPUs (Intel Xeon).", "Together these used 73 vCPU-minutes."]}}